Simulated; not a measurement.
{"material": "P2₁/c ZrO₂(111) on R-3m LaCuO₂(01-12)", "family": "junctions of semiconductors and insulators", "design": {"substrate": "LaCuO2", "film": "ZrO2", "fit": 1}, "method": "One abrupt interface between two stoichiometric slabs in vacuum, at 0 K, with the film strained to the substrate. Indices are on the axes of each space group's standard setting. Each crystal was relaxed beforehand in r²SCAN+rVV10 in VASP. The learned potential PET-MAD ranked its faces and endings, and with D3 chose the arrangement, and but for magnetic metals and some other magnets set the film's thinning and inner displacements and each slab's far face, which DFT holds as they are. r²SCAN+rVV10 in our DFT code (PAW, 480 eV, dipole correction) relaxed up to 6 Å on each side of the interface, and the same atoms of each slab alone, for up to three pairs of endings. The values are those of the pair with the highest work of separation less the cost of its two cuts, which is the potential's less what the bare slabs gain in DFT. Band edges are those of the unstrained bulk crystals in HSE06, plus any spin–orbit shift from r²SCAN in VASP, lined up by the atoms' potentials in each slab's middle, and followed to the interface along any field there.", "check_against_measurements": {"summary": "The valence offsets were compared with published measurements on 103 pairs, whatever face was measured, and the conduction offsets on 40, many of them derived from measured gaps. They were 0.91 and 0.93 eV off (root mean square). Half of the valence offsets were within 0.38 eV, but 19 missed by over 1 eV, and the worst by 3.9 eV. Sorted afterwards, those with a face that is said to be made neutral by a partly filled plane, or with a warning of a field, did no better than predicting no change, and those with a gap of over 6 eV were about 1.2 eV off. The work and the dipole are unchecked. About a fifth of the library was added after this comparison: most of its magnets, ordered alloys and semimetals, every crystal of over 24 atoms, and those with Pr, Nd or a noble gas.", "properties": {"valence offset": {"bar": "missed, with a mean error in a change of 0.92 eV, against a bar of 0.35 and 1.76 for predicting no change", "least_change_taken_as_resolved": "0.95 eV"}, "conduction offset": {"bar": "missed, with a mean error in a change of 0.70 eV, against a bar of 0.35 and 1.42 for predicting no change", "least_change_taken_as_resolved": "0.95 eV"}}}, "known_limit": "Our DFT code often warns that a k-mesh, which is shifted off Γ, lacks the crystal's symmetry. For 107 bulk crystals with that warning, the HSE06 gaps were within 0.1 eV of VASP's. Its effect on the slabs is untested.", "warnings": ["Nothing tests how far the two crystals would react in time, or whether this interface could be grown. Other faces, endings or oxygen contents can give very different values."], "substrate": {"formula": "LaCuO2", "space_group": "R-3m", "lattice_lengths_A": [3.832, 3.832, 16.906], "face": "(01-12)", "cells_in_the_ending": 1, "outer_planes_before_relaxing": "O, LaCu at 0.7 Å, O at 1.3 Å", "on_the_relaxed_bare_face": "each element's outermost atom lies at a depth of 0.0 Å for O, 0.5 Å for La and 0.6 Å for Cu", "hse06_gap_eV": 3.82, "r2scan_rvv10_gap_without_spin_orbit_coupling_eV": 2.72, "spin_orbit_coupling_included": true, "bare_ionisation_energy_eV": 5.32, "bare_electron_affinity_eV": 1.51}, "film": {"formula": "ZrO2", "space_group": "P2_1/c", "lattice_lengths_A": [5.141, 5.22, 5.318], "face": "(111)", "cells_in_the_ending": 1, "outer_planes_before_relaxing": "O₂, O₂ at 0.6 Å, Zr₃ at 1.1 Å, Zr at 1.4 Å", "on_the_relaxed_bare_face": "each element's outermost atom lies at a depth of 0.0 Å for O and 1.0 Å for Zr", "note": "The lattice lengths are the unstrained crystal's, and the bare levels the strained film's.", "hse06_gap_eV": 5.2, "r2scan_rvv10_gap_without_spin_orbit_coupling_eV": 4.13, "spin_orbit_coupling_included": true, "bare_ionisation_energy_eV": 8.08, "bare_electron_affinity_eV": 2.88}, "fit": "1 cell of ZrO₂(111) on 2 of LaCuO₂(01-12), with [01-1] along [20-2-1], in 46.4 Å² and 132 atoms; the film is strained by −2.2% and −4.3% in the plane and +2.9% along its normal", "values": {"valence_offset_eV": -1.19, "conduction_offset_eV": 0.19, "work_of_separation_J_per_m2": 1.4, "shortest_distance_across_A": 2.08, "interface_dipole_eV": 1.57, "alignment": "straddling (type I), with the lower conduction edge in LaCuO₂ and the higher valence edge in LaCuO₂"}, "standard_errors": {}, "definitions": {"valence_offset_eV": "The film's valence edge less the substrate's.", "conduction_offset_eV": "The film's conduction edge less the substrate's.", "work_of_separation_J_per_m2": "The energy to part the interface into two relaxed slabs, with the film still strained.", "shortest_distance_across_A": "The shortest distance between an atom of the substrate and one of the film.", "interface_dipole_eV": "How far joining raises the film's levels against the substrate's, from where a common vacuum level puts them."}, "search": ["the learned potential PET-MAD, with D3's dispersion, relaxed 32 placings, and has a work of separation of 1.40 J/m² for this one", "LaCuO₂ ends, before relaxing and in one cell of its face, in O, LaCu at 0.7 Å, O at 1.3 Å", "ZrO₂ ends, before relaxing and in one cell of its face, in O₂, O₂ at 0.6 Å, Zr₃ at 1.1 Å, Zr at 1.4 Å"], "other_endings": [], "bonding": "shortest distance across 2.08 Å (Zr–O, the film's atom first); contacts within 1.17 times their covalent radii and 0.7 Å of both atoms' shortest: Zr–O 4.3 per nm² at 2.08–2.26 Å, O–La 4.3 per nm² at 2.38–2.40 Å", "structure": {"cell_A": [[3.832, 6.054, 0.0], [-3.832, 6.054, 0.0], [0.0, 0.0, 51.2]], "symbols": "O La Cu O O La Cu O O La Cu O O La Cu O O La Cu O O La Cu O O La Cu O O La Cu O O La Cu O O La Cu O O La Cu O O La Cu O O O O O Zr Zr Zr Zr O O O O O O O O Zr Zr Zr Zr O O O O O O O O Zr Zr Zr Zr O O O O O O O O Zr Zr Zr Zr O O O O O O O O Zr Zr Zr Zr O O O O O O O O Zr Zr Zr Zr O O O O O O O O Zr Zr Zr Zr O O O O", "substrate_atoms": 48, "positions_from_the_learned_potential_A": [[0.0, 4.65, 6.82], [1.92, 5.85, 7.31], [0.01, 2.96, 7.4], [0.01, 7.3, 7.9], [1.92, 5.86, 9.66], [0.0, 1.18, 10.3], [1.92, 4.19, 10.33], [-1.92, 8.56, 10.97], [0.0, 1.06, 12.74], [-1.92, 8.47, 13.39], [-0.0, 5.44, 13.39], [-0.0, 9.82, 14.05], [-1.92, 8.33, 15.82], [-0.0, 3.63, 16.48], [-1.92, 6.66, 16.48], [1.92, 4.98, 17.14], [-0.01, 3.44, 18.9], [1.89, 4.78, 19.59], [-0.02, 1.78, 19.59], [0.03, 6.23, 19.99], [1.68, 4.84, 21.99], [-0.03, 11.98, 22.66], [1.54, 3.16, 22.72], [-2.12, 7.52, 23.51], [0.0, 10.7, 6.82], [-1.91, 5.85, 7.31], [0.01, 9.02, 7.4], [0.01, 1.24, 7.9], [-1.91, 5.86, 9.66], [0.0, 7.24, 10.3], [-1.91, 4.19, 10.33], [1.92, 8.56, 10.97], [0.0, 7.12, 12.74], [1.92, 8.47, 13.39], [-0.0, 11.5, 13.39], [-0.0, 3.77, 14.05], [1.92, 8.33, 15.82], [-0.0, 9.68, 16.48], [1.92, 6.66, 16.48], [-1.92, 4.98, 17.14], [0.02, 9.6, 18.88], [-1.9, 4.84, 19.59], [0.03, 7.88, 19.35], [-0.02, 0.09, 20.24], [-1.69, 4.95, 22.0], [0.05, 6.67, 22.38], [-1.49, 3.23, 22.56], [2.17, 7.57, 23.2], [0.88, 7.29, 44.38], [-0.16, 10.08, 44.11], [0.49, 4.39, 44.04], [-2.15, 7.15, 43.87], [-0.36, 6.12, 43.36], [1.9, 3.22, 43.31], [1.35, 8.77, 43.14], [-3.67, 5.85, 43.06], [-1.93, 4.72, 42.69], [-0.93, 1.48, 42.59], [-0.3, 8.07, 42.19], [2.61, 4.79, 41.97], [0.93, 3.02, 41.52], [0.0, 5.74, 41.27], [-3.03, 6.34, 41.07], [1.69, 8.98, 40.86], [-0.34, 1.87, 40.45], [-1.76, 4.92, 40.38], [1.61, 4.54, 40.22], [0.17, 7.62, 40.15], [1.98, 6.54, 39.75], [-1.0, 9.14, 39.51], [-0.19, 3.75, 39.35], [-0.99, 6.4, 39.01], [-2.91, 4.83, 38.67], [0.1, 1.45, 38.34], [0.94, 8.17, 38.15], [1.78, 4.71, 37.94], [-0.25, 9.68, 37.5], [2.15, 6.71, 37.45], [-2.14, 6.32, 37.32], [0.26, 3.35, 37.26], [-1.77, 8.32, 36.83], [-0.93, 4.86, 36.62], [-0.1, 11.59, 36.42], [-0.91, 2.15, 36.09], [1.0, 6.62, 35.75], [0.18, 9.29, 35.42], [1.02, 3.91, 35.23], [-1.98, 6.51, 35.01], [-0.17, 5.42, 34.58], [-1.6, 8.5, 34.53], [1.77, 8.11, 34.39], [0.34, 11.2, 34.34], [-1.69, 4.05, 33.9], [2.98, 6.65, 33.69], [-0.02, 7.32, 33.5], [-0.83, 10.0, 33.17], [1.08, 2.36, 32.83], [0.26, 5.03, 32.49], [-2.73, 5.7, 32.3], [1.93, 8.3, 32.09], [-0.09, 1.16, 31.66], [-1.53, 4.24, 31.6], [1.85, 3.85, 31.47], [0.41, 6.93, 31.41], [2.22, 5.85, 30.98], [-0.78, 8.44, 30.77], [0.06, 3.06, 30.58], [-0.76, 5.74, 30.24], [1.15, 10.19, 29.91], [0.33, 0.75, 29.57], [1.19, 7.49, 29.39], [2.0, 4.04, 29.14], [-0.03, 8.96, 28.74], [2.39, 6.04, 28.67], [-1.91, 5.66, 28.58], [0.51, 2.62, 28.5], [-1.55, 7.64, 28.14], [-0.64, 4.22, 27.85], [0.17, 10.85, 27.69], [-0.69, 1.5, 27.31], [1.34, 5.89, 26.95], [0.39, 8.48, 26.62], [1.26, 3.13, 26.26], [-1.75, 5.88, 26.21], [0.04, 4.73, 25.94], [-1.34, 7.84, 25.42], [2.06, 7.38, 25.49], [0.63, 10.4, 25.72], [-1.41, 3.42, 25.17], [3.39, 5.95, 24.99], [0.3, 6.4, 24.71], [-0.32, 9.32, 24.29]], "relaxed_positions_A": [[0.0, 4.65, 6.82], [1.92, 5.85, 7.31], [0.01, 2.96, 7.4], [0.01, 7.3, 7.9], [1.92, 5.86, 9.66], [0.0, 1.18, 10.3], [1.92, 4.19, 10.33], [-1.92, 8.56, 10.97], [0.0, 1.06, 12.74], [-1.92, 8.47, 13.39], [0.0, 5.44, 13.39], [0.0, 9.82, 14.05], [-1.92, 8.33, 15.82], [0.0, 3.63, 16.48], [-1.92, 6.66, 16.48], [1.92, 4.98, 17.14], [-0.02, 3.42, 18.92], [1.9, 4.76, 19.59], [-0.03, 1.76, 19.6], [0.03, 6.22, 20.01], [1.7, 4.83, 22.02], [-0.03, 12.02, 22.66], [1.63, 3.16, 22.76], [-2.08, 7.51, 23.53], [0.0, 10.7, 6.82], [-1.91, 5.85, 7.31], [0.01, 9.02, 7.4], [0.01, 1.24, 7.9], [-1.91, 5.86, 9.66], [0.0, 7.24, 10.3], [-1.91, 4.19, 10.33], [1.92, 8.56, 10.97], [0.0, 7.12, 12.74], [1.92, 8.47, 13.39], [0.0, 11.5, 13.39], [0.0, 3.77, 14.05], [1.92, 8.33, 15.82], [0.0, 9.68, 16.48], [1.92, 6.66, 16.48], [-1.92, 4.98, 17.14], [0.01, 9.57, 18.89], [-1.9, 4.82, 19.59], [0.03, 7.87, 19.38], [-0.03, 0.08, 20.25], [-1.71, 4.93, 22.04], [0.06, 6.59, 22.4], [-1.58, 3.21, 22.62], [2.15, 7.56, 23.27], [0.88, 7.28, 44.42], [-0.16, 10.07, 44.15], [0.5, 4.38, 44.08], [-2.15, 7.14, 43.91], [-0.35, 6.11, 43.4], [1.9, 3.21, 43.35], [1.35, 8.76, 43.17], [-3.67, 5.84, 43.1], [-1.93, 4.71, 42.73], [-0.93, 1.47, 42.63], [-0.3, 8.06, 42.23], [2.61, 4.78, 42.01], [0.93, 3.01, 41.55], [0.0, 5.73, 41.31], [-3.02, 6.33, 41.11], [1.69, 8.97, 40.9], [-0.34, 1.85, 40.49], [-1.76, 4.91, 40.42], [1.61, 4.53, 40.26], [0.17, 7.61, 40.19], [1.98, 6.53, 39.79], [-1.0, 9.13, 39.55], [-0.19, 3.74, 39.38], [-0.99, 6.39, 39.05], [-2.91, 4.82, 38.71], [0.1, 1.44, 38.38], [0.95, 8.16, 38.19], [1.78, 4.7, 37.98], [-0.25, 9.67, 37.54], [2.15, 6.7, 37.49], [-2.14, 6.31, 37.36], [0.26, 3.34, 37.3], [-1.76, 8.31, 36.87], [-0.93, 4.85, 36.66], [-0.09, 11.57, 36.46], [-0.91, 2.14, 36.13], [1.0, 6.61, 35.79], [0.18, 9.28, 35.46], [1.02, 3.9, 35.26], [-1.98, 6.49, 35.05], [-0.17, 5.41, 34.62], [-1.6, 8.49, 34.57], [1.77, 8.1, 34.43], [0.34, 11.18, 34.38], [-1.69, 4.04, 33.94], [2.98, 6.64, 33.73], [-0.02, 7.31, 33.54], [-0.83, 9.99, 33.21], [1.08, 2.35, 32.87], [0.26, 5.02, 32.53], [-2.73, 5.69, 32.34], [1.93, 8.29, 32.13], [-0.09, 1.15, 31.7], [-1.52, 4.23, 31.64], [1.85, 3.84, 31.51], [0.42, 6.92, 31.45], [2.22, 5.84, 31.02], [-0.77, 8.43, 30.81], [0.06, 3.05, 30.62], [-0.75, 5.72, 30.28], [1.16, 10.18, 29.95], [0.33, 0.73, 29.61], [1.19, 7.48, 29.43], [2.0, 4.03, 29.19], [-0.03, 8.95, 28.77], [2.38, 6.03, 28.71], [-1.9, 5.64, 28.61], [0.51, 2.61, 28.53], [-1.54, 7.63, 28.2], [-0.63, 4.21, 27.9], [0.17, 10.84, 27.73], [-0.69, 1.5, 27.35], [1.36, 5.87, 26.98], [0.38, 8.47, 26.65], [1.27, 3.1, 26.3], [-1.74, 5.88, 26.27], [0.04, 4.71, 25.98], [-1.34, 7.83, 25.44], [2.07, 7.37, 25.52], [0.62, 10.39, 25.75], [-1.41, 3.42, 25.2], [3.44, 5.97, 25.03], [0.29, 6.38, 24.75], [-0.34, 9.34, 24.33]], "largest_force_eV_per_A": 0.021}, "notes_on_the_results": {"warnings": ["In the slab of ZrO₂, the elements' potentials have shifted from the bulk's by amounts that differ by 0.25 eV, and their mean places its edges."]}, "run_times": ["structure search with the learned potential PET-MAD and D3 (132 atoms): 234 s on 16 vCPUs (Intel Xeon).", "r²SCAN+rVV10 potentials and edges of a bulk crystal in our DFT code, 2 runs (4 to 12 atoms): 6 to 9 s each on 16 vCPUs (AMD EPYC, Intel Xeon).", "HSE06 band edges of a bulk crystal in our DFT code, 2 runs (4 to 12 atoms): 7 s each on 16 vCPUs (AMD EPYC).", "r²SCAN+rVV10 relaxation of a slab in our DFT code, 3 runs (48 to 132 atoms): 125 to 834 s each on 16 vCPUs (Intel Xeon).", "r²SCAN+rVV10 single point of a slab in our DFT code, 3 runs (48 to 132 atoms): 40 to 275 s each on 16 vCPUs (Intel Xeon)."]}